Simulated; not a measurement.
{"film": "amorphous InGaZnO₄ (cooled at 3 K/ps)", "defect": "one added O", "series": "Added O atoms in amorphous InGaZnO₄ (cooled at 3 K/ps), from site to site", "method": "Plane-wave PAW DFT in our DFT code, at the one k-point (¼, ¼, ¼) and at the film's own fixed lattice. r²SCAN found the structures, with the middle of a smooth cutoff at 330 eV in the searches and then at 540 eV. HSE06, DD-PBE0 and HISS are single points at those structures, at 510 eV. DD-PBE0 has 1/ε∞ = 0.275 of exact exchange, by the film's calculated ε∞, and HISS is a double range-separated hybrid. An even number of electrons was relaxed without spin, and then tested for a lower magnetic state in r²SCAN, but in the hybrids only at a peroxide's saddles with a narrow gap. \"HSE06, relaxed\" is no single point, but has each structure converged again in HSE06. At each charge DFT relaxed starting structures about the site. Where a first round of those gave a form of the wanted sort, with an even number of electrons, a learned potential proposed more. The lowest form of that sort was taken, which needn't be the lowest in the cell. Where hops were searched, it then settled, step by step, into any lower minimum that it reaches with its charge kept, either over less than 0.2 eV or, if that minimum is no hop away, by a way no higher than its lowest hop. The film wasn't annealed about it. At −2 the added O is an oxide ion like the rest, and is taken to be the one that is left over when all O are matched to the perfect film's sites by the least movement. At 0 two O are bonded, as a peroxide. The first starts lay within about 3.5 Å of the chosen O, and were followed wherever they relaxed to. The charge −1, which has one hole within 4.2 Å of the added O, was searched from their forms. A single hole counts as trapped if two atoms have at least 0.45 of its spin in r²SCAN, by Hirshfeld's moments. r²SCAN tends to spread a hole, and to distort the film too little about it. It may find none where a hybrid would, and the hybrids' single points may bind one too weakly. That, or a missed form, would make the correlation energy U too low. So a hole was also relaxed in HSE06 directly, with the metals pushed back from one O near the defect, and the spin set there. It began from r²SCAN's lowest minimum, or from the form with no hole, and r²SCAN's starts may include its result. In \"HSE06, relaxed\", levels and comparisons between sites take the lower of the two forms, unless that hole went over 4.2 Å away. Where it's over 0.1 eV the lower, those comparisons leave out the other methods' values that involve this charge, as a film's means always do. They leave out those values in every method where HSE06's hole didn't stay at the defect, and r²SCAN's lies over 0.2 eV above one that spread or went elsewhere. A hop moves the defect by over 1.5 Å, or changes which anions are bonded to each other. It keeps its charge all the way, and in r²SCAN has a barrier back of at least 0.15 eV. Ways on which the charge leaves for a band weren't aimed at, and don't count. An oxide ion often moves by pushing on the next, so any O within 3 Å of it may make that move. But where the spare's own place moves no more than 1.5 Å, it's called a rearrangement, and isn't ranked among the ion's hops. A peroxide's paths were searched without spin, so a lower one on which its two holes part would be missed. A hop's barrier is r²SCAN's highest saddle over the start, with no zero-point energy or correction for images. Where it has several, those within 0.1 eV of that one were tested too, and some lower ones, as where its prefactor is large. So was every saddle at which a peroxide's bond is over 1.6 Å long, or shared with a third O, as the hybrids raise those. Its rate adds the waiting time over any of them that lengthens the wait by a quarter or more in some method. An untested one may still be the slowest. A rate is along that one way, and counts no time in any minimum but the start. A hop's end may fall further. A single hop may be undone, so these aren't the activation energies of diffusion. Climbing-image nudged elastic bands (NEBs) ran towards the likeliest neighbouring minima. A saddle was sought at each hump, and any that converged was relaxed down both sides, until saddles, or NEBs with no hump, joined the two ends, or a few rounds had run. The lowest hops found are given, with each sort of end in turn. Rates are from harmonic transition-state theory with quantum modes and no thermal expansion, times Skodje and Truhlar's tunnelling factor for a parabolic barrier. A prefactor is one saddle's rate divided by exp(−barrier/kT), so it includes the zero-point energy, which the barrier leaves out. Every method's rate has r²SCAN's prefactor, in which any other mode within 15 cm⁻¹ of zero counts as 15. The modes are the whole cell's, at the lower cutoff. Structures and charges are r²SCAN's. A way that was still unjoined after a few rounds of NEBs was dropped, unless those put it under every joined hop, in which case more were run. In, Ga and Zn count as bonded to O, F or N within 2.65, 2.35 and 2.5 Å, and to Cl within 0.35 more. Two anions are bonded within 2.1 Å, or 2.3 with Cl. A metal's count of O leaves out an added O₂. Its bond to O is broken or made if it passes that length by 0.15 Å on both sides.", "film's_making": "The film is modelled by 8 cubic, periodic and stoichiometric cells of 168 atoms, with no surface and no hydrogen of their own. A learned potential cooled each from a melt, at 3 K/ps from 1,900 to 700 K, at no pressure. r²SCAN relaxed the cells to zero pressure, though a cube keeps a shear stress of about 1 GPa, and aged them: it put a vacancy (neutral, and +2) or a proton at each O, or a hydride beside each metal atom, relaxed, undid that and relaxed again, and kept any form that was over 0.04 eV lower with no O–O or metal–metal bond. A wider search can still find lower ones. A sputtered or ALD film isn't made so, and its structure may differ.", "known_errors": "At 14 sites of seven such defects in two compositions, r²SCAN's search was repeated with about twice the starts and paths. Two, of F and Cl in an O's place, found lower starts and hadn't ended. Of the others' 14 lowest barriers, eight stayed within 0.05 eV, and six fell, by 3 to 23%, so a lower hop is often missed. Converged again in cells four times as large, in r²SCAN at the lower cutoff, 13 barriers moved by 0.06 eV (root mean square; 4% of their mean), and one of them by about 20%. Another, which moves 26 atoms, didn't converge there. At the same structures, 94 r²SCAN barriers, none of them O₂'s, differed in VASP by 0.05 eV (root mean square; 4% of their mean), and the oxide ion's by 9%. Against the RPA at the same structures, 131 barriers of F, Cl, N₂ and the oxide ion differed by 8% in r²SCAN, 4% in HSE06, 5% in DD-PBE0 and 14% in HISS (root mean squares, over their mean of 1.3 eV). But 31 of a peroxide were on average 5% under the RPA's in r²SCAN, and 28% over it in HSE06, 33% in DD-PBE0 and 55% in HISS. These defects' prefactors weren't tested, and nor was the harmonic approximation.", "lab_check": "We know of no measured barrier or rate that is surely this defect's, so these values are unchecked.", "cell": {"atoms": "In24 Ga24 Zn24 O96", "side_Å": 12.76, "film's_density_g/cm³": 5.88}, "site": "cell 4, site 88, an O that was chosen at random, apart from its cell's others", "charges": [{"charge": "−2", "start": {"it_is": "an oxide ion", "its_anions": [{"atom": "O", "its_metals_(and_how_many_O_each_has)": "Ga at 1.94 Å (5 O), Ga at 2.05 Å (6 O), In at 2.17 Å (6 O), In at 2.26 Å (6 O)", "Bader_charge_e": -1.32}]}, "other_charges'_lowest_forms,_with_electrons_at_the_conduction_edge": {"0": {"away_Å": 4.5, "over_this_start,_with_that_move_but_no_barrier_eV": {"r²SCAN": 1.62, "HSE06": 1.88, "DD-PBE0": 2.68, "HISS": 2.74, "HSE06, relaxed": 1.93}}, "−1": {"away_Å": 0.0, "over_this_start,_with_that_move_but_no_barrier_eV": {"r²SCAN": 1.07, "HSE06": 1.47, "DD-PBE0": 1.88, "HISS": 2.0, "HSE06, relaxed": 1.48}}}, "search": "22 relaxations at neighbouring places, 19 NEBs and 20 saddles, some of which may be the same", "hops": [{"hop": "the spare oxide ion moves on", "the_spare's_place_moves,_whichever_O_takes_it,_by_Å": 1.51, "saddles_on_the_way": 2, "film's_change": {"furthest_move": "O by 1.51 Å", "move_over_0.5_Å": "8 O, 1 Zn and 1 Ga", "bonds_broken": "2 In–O, 2 Ga–O and 2 Zn–O", "bonds_made": "2 In–O, 1 Ga–O and 5 Zn–O"}, "saddle": {"its_unstable_mode_moves_most": "O", "moving_O's_metals": "Ga at 1.83 Å (4 O), Ga at 1.86 Å (5 O), In at 2.34 Å (6 O)", "atoms_within_3.5_Å_of_the_moving_O_xyz": "O 0.00 0.00 0.00; Ga -1.18 1.07 0.90; Ga 1.85 -0.10 -0.13; In -0.62 0.83 -2.10; Zn 0.09 -2.42 0.65; O 1.53 -1.88 -0.86; O -1.65 -1.03 -1.74; O -1.39 2.17 -0.58; O 1.76 0.44 -2.02; O 2.09 -0.36 1.75; O -2.74 0.04 0.92; O -0.61 1.33 2.59; Ga -2.89 -1.18 -0.37; O -0.59 -1.97 2.55; O 3.10 1.43 0.10; In 0.57 -0.28 3.39", "imaginary_wavenumber_cm⁻¹": 92}, "end": {"it_is": "an oxide ion", "its_anions": [{"atom": "O", "its_metals_(and_how_many_O_each_has)": "Ga at 1.86 Å (5 O), Ga at 1.90 Å (5 O), In at 2.09 Å (6 O)", "Bader_charge_e": -1.32}]}, "end_over_the_start_eV": {"r²SCAN": 0.11, "HSE06": 0.15, "DD-PBE0": 0.15, "HISS": 0.15, "HSE06, relaxed": 0.15}, "barrier_eV": {"r²SCAN": 0.6, "HSE06": 0.64, "DD-PBE0": 0.64, "HISS": 0.65, "HSE06, relaxed": 0.64}, "barrier's_range_across_methods": {"eV": 0.06, "percent_of_their_mean": 9}, "zero-point_change_eV": 0.01, "rates": {"100 °C": {"prefactor_THz": 2.1, "log10_of_the_rate_per_second": {"r²SCAN": 4.2, "HSE06": 3.7, "DD-PBE0": 3.7, "HISS": 3.5, "HSE06, relaxed": 3.6}, "range_in_decades": 0.8}, "250 °C": {"prefactor_THz": 2.3, "log10_of_the_rate_per_second": {"r²SCAN": 6.6, "HSE06": 6.2, "DD-PBE0": 6.2, "HISS": 6.0, "HSE06, relaxed": 6.1}, "range_in_decades": 0.5}, "400 °C": {"prefactor_THz": 2.3, "log10_of_the_rate_per_second": {"r²SCAN": 7.9, "HSE06": 7.6, "DD-PBE0": 7.6, "HISS": 7.5, "HSE06, relaxed": 7.5}, "range_in_decades": 0.4}}}, {"hop": "the spare oxide ion moves on", "the_spare's_place_moves,_whichever_O_takes_it,_by_Å": 3.64, "saddles_on_the_way": 2, "film's_change": {"furthest_move": "O by 1.56 Å", "move_over_0.5_Å": "7 O, 4 Zn and 1 Ga", "bonds_broken": "2 In–O, 2 Ga–O and 5 Zn–O", "bonds_made": "1 In–O, 1 Ga–O and 5 Zn–O"}, "saddle": {"its_unstable_mode_moves_most": "O", "moving_O's_metals": "Ga at 1.79 Å (4 O), In at 2.11 Å (6 O)", "atoms_within_3.5_Å_of_the_moving_O_xyz": "O 0.00 0.00 0.00; Ga 0.51 -1.37 1.03; In -1.70 -0.10 -1.23; Ga -1.96 -0.13 1.82; O -2.46 1.03 0.49; O 1.48 2.03 -1.08; Ga 1.81 2.00 0.73; O -1.16 -1.87 1.74; O 2.80 0.43 0.44; O 0.84 -2.79 -0.10; O -0.41 -0.94 -2.90; Ga 2.65 0.67 -1.52; O -1.22 1.65 -2.39; O -2.33 -2.07 -0.66; O 1.02 1.93 2.35; O 1.35 -1.24 2.68; Ga 0.00 2.88 -1.66; In 1.02 -2.44 -2.10", "imaginary_wavenumber_cm⁻¹": 106}, "end": {"it_is": "an oxide ion", "its_anions": [{"atom": "O", "its_metals_(and_how_many_O_each_has)": "Ga at 1.86 Å (4 O), Zn at 1.91 Å (5 O), Ga at 2.10 Å (5 O)", "Bader_charge_e": -1.32}]}, "end_over_the_start_eV": {"r²SCAN": 0.57, "HSE06": 0.52, "DD-PBE0": 0.53, "HISS": 0.56, "HSE06, relaxed": 0.52}, "barrier_eV": {"r²SCAN": 0.81, "HSE06": 0.79, "DD-PBE0": 0.81, "HISS": 0.87, "HSE06, relaxed": 0.79}, "barrier's_range_across_methods": {"eV": 0.08, "percent_of_their_mean": 9}, "zero-point_change_eV": -0.04, "rates": {"100 °C": {"prefactor_THz": 140.0, "log10_of_the_rate_per_second": {"r²SCAN": 3.2, "HSE06": 3.4, "DD-PBE0": 3.2, "HISS": 2.4, "HSE06, relaxed": 3.4}, "range_in_decades": 1.0}, "250 °C": {"prefactor_THz": 120.0, "log10_of_the_rate_per_second": {"r²SCAN": 6.3, "HSE06": 6.5, "DD-PBE0": 6.3, "HISS": 5.7, "HSE06, relaxed": 6.5}, "range_in_decades": 0.7}, "400 °C": {"prefactor_THz": 120.0, "log10_of_the_rate_per_second": {"r²SCAN": 8.0, "HSE06": 8.1, "DD-PBE0": 8.0, "HISS": 7.6, "HSE06, relaxed": 8.1}, "range_in_decades": 0.6}}}], "barriers_of_the_other_hops_that_were_found,_in_r²SCAN_at_the_lower_cutoff_eV": [0.91, 1.35, 1.5, 1.8]}, {"charge": "0", "start": {"it_is": "a peroxide ion", "bonds": ["O–O at 1.465 Å"], "its_anions": [{"atom": "O", "its_metals_(and_how_many_O_each_has)": "Zn at 2.05 Å (4 O), In at 2.24 Å (6 O), In at 2.26 Å (6 O)", "Bader_charge_e": -0.73}, {"atom": "O", "its_metals_(and_how_many_O_each_has)": "In at 2.13 Å (6 O), In at 2.17 Å (6 O)", "Bader_charge_e": -0.68}]}, "other_charges'_lowest_forms,_with_electrons_at_the_conduction_edge": {"−1": {"away_Å": 4.5, "over_this_start,_with_that_move_but_no_barrier_eV": {"r²SCAN": -0.55, "HSE06": -0.41, "DD-PBE0": -0.8, "HISS": -0.74, "HSE06, relaxed": -0.45}}, "−2": {"away_Å": 4.5, "over_this_start,_with_that_move_but_no_barrier_eV": {"r²SCAN": -1.62, "HSE06": -1.88, "DD-PBE0": -2.68, "HISS": -2.74, "HSE06, relaxed": -1.93}}}, "search": "36 relaxations at neighbouring places, 12 NEBs and 16 saddles, some of which may be the same", "hops": [{"hop": "the O–O bond passes to another pair of O", "saddles_on_the_way": 3, "film's_change": {"furthest_move": "O by 1.91 Å", "move_over_0.5_Å": "4 O and 2 Zn", "bonds_broken": "3 In–O and 2 Zn–O", "bonds_made": "2 In–O and 1 Zn–O"}, "saddle": {"its_unstable_mode_moves_most": "O", "bonds": ["O–O at 1.928 Å", "O–O at 1.847 Å"], "its_anions": [{"atom": "O", "its_metals_(and_how_many_O_each_has)": "In at 2.10 Å (6 O), In at 2.18 Å (6 O), In at 2.21 Å (6 O)", "Bader_charge_e": -1.09}, {"atom": "O", "its_metals_(and_how_many_O_each_has)": "Zn at 1.96 Å (4 O), In at 2.03 Å (5 O), In at 2.23 Å (6 O)", "Bader_charge_e": -0.99}, {"atom": "O", "its_metals_(and_how_many_O_each_has)": "Zn at 2.06 Å (4 O), In at 2.08 Å (6 O)", "Bader_charge_e": -0.61}], "moving_O's_metals": "Zn at 2.06 Å (4 O), In at 2.08 Å (6 O)", "atoms_within_3.5_Å_of_the_moving_O_xyz": "O 0.00 0.00 0.00; O -0.77 -1.13 1.24; O 0.71 1.52 -0.94; Zn 2.02 -0.25 0.29; In -0.11 0.91 1.87; O 1.64 -0.69 2.24; O -1.08 2.65 1.16; In -1.06 2.78 -0.91; O -0.80 -0.41 -3.00; O 2.60 -1.60 -0.87; In 0.68 1.03 -2.98; In -2.72 -1.55 0.91; Zn 0.42 -2.26 2.32; O -2.73 1.49 -1.45; O 3.18 1.35 0.49", "imaginary_wavenumber_cm⁻¹": 322}, "end": {"it_is": "a peroxide ion", "bonds": ["O–O at 1.472 Å"], "its_anions": [{"atom": "O", "its_metals_(and_how_many_O_each_has)": "Zn at 1.99 Å (4 O), In at 2.07 Å (5 O)", "Bader_charge_e": -0.7}, {"atom": "O", "its_metals_(and_how_many_O_each_has)": "In at 2.10 Å (5 O), Zn at 2.17 Å (5 O)", "Bader_charge_e": -0.63}]}, "end_over_the_start_eV": {"r²SCAN": 0.37, "HSE06": 0.4, "DD-PBE0": 0.42, "HISS": 0.51, "HSE06, relaxed": 0.39}, "barrier_eV": {"r²SCAN": 0.92, "HSE06": 1.25, "DD-PBE0": 1.31, "HISS": 1.55, "HSE06, relaxed": 1.26}, "barrier's_range_across_methods": {"eV": 0.63, "percent_of_their_mean": 50}, "zero-point_change_eV": -0.04, "rates": {"100 °C": {"prefactor_THz": 17.0, "log10_of_the_rate_per_second": {"r²SCAN": 0.8, "HSE06": -3.6, "DD-PBE0": -4.5, "HISS": -7.6, "HSE06, relaxed": -3.7}, "range_in_decades": 8.5}, "250 °C": {"prefactor_THz": 14.0, "log10_of_the_rate_per_second": {"r²SCAN": 4.3, "HSE06": 1.1, "DD-PBE0": 0.5, "HISS": -1.7, "HSE06, relaxed": 1.1}, "range_in_decades": 6.0}, "400 °C": {"prefactor_THz": 13.0, "log10_of_the_rate_per_second": {"r²SCAN": 6.2, "HSE06": 3.8, "DD-PBE0": 3.3, "HISS": 1.5, "HSE06, relaxed": 3.7}, "range_in_decades": 4.7}}}], "barriers_of_the_other_hops_that_were_found,_in_r²SCAN_at_the_lower_cutoff_eV": [1.29, 1.41, 1.48, 1.48, 1.75, 2.09, 2.32, 2.48], "notes": ["In r²SCAN, HSE06, DD-PBE0, HISS and relaxed HSE06, another charge's lowest form lies under the top of every hop that was found, so it may sooner change its charge in a film that has free electrons. Doing so in place may take more."]}], "note_on_the_runs": "A run of rough relaxations has up to four, with the time of all and the steps of the longest.", "run_times": ["rough r²SCAN relaxations of a search, in our DFT code, 15 runs (169 atoms): 256 to 2,721 s each on 4 vCPUs (AMD EPYC, Intel Xeon).", "rough r²SCAN bands, with their saddles and descents, in our DFT code, 31 runs (169 atoms): 382 to 2,937 s each on 4 vCPUs (AMD EPYC, Intel Xeon).", "r²SCAN saddle search and single point, in our DFT code, 3 runs (169 atoms): 209 to 782 s each on 8 vCPUs (AMD EPYC, Intel Xeon).", "single points in HSE06, DD-PBE0, HISS, with the search for lower states, in our DFT code, 6 runs (169 atoms): 38 to 61 s each on one H100.", "HSE06 saddle search and single point, in our DFT code, 3 runs (169 atoms): 26 to 28 s each on one H100.", "r²SCAN relaxation and single point, in our DFT code, 3 runs (169 atoms): 182 to 241 s each on 8 vCPUs (AMD EPYC, Intel Xeon).", "HSE06 relaxation and single point, in our DFT code, 3 runs (169 atoms): 22 to 32 s each on one H100.", "the whole cell's rough r²SCAN force constants, by finite differences, in our DFT code, 6 runs (169 atoms): 170 to 209 s each on one H100.", "single points in r²SCAN, HSE06, DD-PBE0, HISS, with the search for lower states, in our DFT code, 2 runs (169 atoms): 39 to 51 s each on one H100."]}